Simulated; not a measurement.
{"reaction": "SnCl2F2 + HF → SnClF3 + HCl", "what": "Protolysis in the gas: the F of HF takes the place of Cl on Sn, and that leaves with its H.", "about": "One reaction of two uncharged molecules in the gas. The first is a precursor for atomic layer or chemical vapour deposition, a fragment of one or the product of its earlier exchanges, and the other a co-reactant, etchant, by-product or radical that it may meet. Such reactions run where doses overlap, and are only analogues of those on a surface. The reaction was listed by rule, so the same pair may react faster in another way, and its molecules may never have been made. Each is taken as a monomer, though some, such as BH3 and many of Al's, dimerise. Formulas show which atoms are joined, and no multiple bonds.", "method": {"program": "PySCF 2.15.1, in Gaussian basis sets with density fitting. Elements beyond Kr have scalar-relativistic core potentials, and lighter ones no relativity.", "search": "The learned potential OrbMol-v2 searched each molecule's shapes, conformers and spins. It sought the path from random guesses with the bonds half made, and by drawing the free molecules together, and followed each saddle down on both sides. Isomers of one complex are taken to interconvert freely.", "structures": "The lowest few forms of each molecule and the lowest path's saddles were relaxed in ωB97X-D3(BJ), in def2-TZVP with def2-SVP on C and H. So were that path's intermediates, and the reactants' complex and the deepest one where the potential binds them by over 34 kJ/mol, in one whole spin. That functional also gave the harmonic vibrations (by finite differences), the dipoles, the Mayer bond orders and the Hirshfeld charges, whose free atoms are spherical, spin-restricted Hartree–Fock ones.", "energies": "Single points on those structures in def2-TZVPD, with no counterpoise correction. ωB97M-V is the main method, and each molecule has the spin that is lowest in it. Open shells are unrestricted, and so is a singlet saddle, pair's complex or molecule with a partly filled d shell, where ωB97X-D3(BJ) finds that lower. Those states were tested for stability only in that functional, from which the others start. The d⁰ molecules of Cr, Ru and Os were tested too, unless a doubt says otherwise, but are taken as open shells only where all four functionals prefer that by 8 kJ/mol or more, since exact exchange favours it. Other singlet molecules are restricted and untested. r²SCAN has no exact exchange, and usually puts barriers too low. Spin–orbit coupling is left out, but for the levels of free O, OH and halogen atoms, which are from separate first-order PBE0 runs in our DFT code.", "CCSD(T)": "On restricted Hartree–Fock orbitals with a frozen core, in def2-TZVPP, plus MP2's change on going to def2-QZVPP. It isn't extrapolated to a complete basis. Transition metals' outer s and p shells, and the d shells of Ga to Br and In to I, are correlated in these valence bases with no counterpoise correction, which overbinds their saddles and complexes (by up to 26 kJ/mol, or 39%, in a few tests in MP2).", "thermal_terms": "Ideal gases at 1 bar, of rigid rotors with unscaled harmonic vibrations, each in one conformer. The entropy of modes under about 100 cm⁻¹ is damped by Grimme's formula. All the methods share these terms.", "rates": "Transition-state theory from the free reactants over each saddle, with Eckart's tunnelling. That is in series with their meeting, as hard spheres 5 Å across, and with the products' parting, by detailed balance with such a meeting (or for a single product, with its falling apart at kT/h). They're forward rates, in the limit of high pressure, with any complex in a steady state. An error of 10 kJ/mol changes one eightfold at 300 °C. The shared entropies' error can be tenfold too, and isn't in the spread."}, "known_errors": ["Against measurements on small molecules, ωB97M-V missed three of our five marks. Its reaction enthalpies are off by 7 kJ/mol on average (8%) in 27 cases with no transition metal, which passed, and by 20 (24%) in 14 with one, which missed. Its 16 rates of abstraction are off threefold on average, which passed. Its 12 other rates are off twentyfold, and their changes between like cases by 106%, which missed. The worst are its only two of transition metals: Ti(NMe2)4 with NH3 is ten million times too slow, for no known reason, and Fe(CO)4 with H2, which changes spin, 20,000 times too fast. Its 20 activation energies are off by 7 kJ/mol (42%), which missed. In that order CCSD(T), which lacks that Ti case, is off by 6%, 16%, elevenfold, eightfold and 21%. Four more cases have no calculated rate. Nearly all the rates are of silanes and germanes, and none is of Mo, W, Ru, Rh or Ir, nor of an exchange between centres, a silylation, an addition to an oxo or a transfer of O.", "In 47 random cases with a rate, most of them small, a separate search from other random starts gave one over ten times higher in 1 (2%), by 300,000 times, and over ten times lower in 2.", "DFT refines only the potential's lowest saddle for a stage, unless that fails. "], "molecules": {"SnCl2F2": {"spin": "singlet", "reacting_bonds": ["Sn–Cl 2.26 Å, order 1.07"], "charges_e": ["Sn +0.75"], "dipole_D": 1.49, "symmetry_number": 2}, "HF": {"spin": "singlet", "reacting_bonds": ["H–F 0.93 Å, order 0.97"], "dipole_D": 1.9, "symmetry_number": 1}, "SnClF3": {"spin": "singlet", "reacting_bonds": ["Sn–F 1.88 Å, order 0.90"], "charges_e": ["Sn +0.86"], "dipole_D": 1.48, "symmetry_number": 3}, "HCl": {"spin": "singlet", "reacting_bonds": ["H–Cl 1.28 Å, order 0.99"], "dipole_D": 1.26, "symmetry_number": 1}}, "reaction_enthalpy_at_298_K_kJ_mol": {"ωB97M-V": 33.6, "PW6B95-D3(BJ)": 35.9, "PBE0-D3(BJ)": 39.0, "r²SCAN-D4": 30.6, "CCSD(T)": 34.8, "range": "8.4 kJ/mol, 24% of their mean size", "signs": "agree"}, "of_which_zero_point_kJ_mol": -4.4, "reaction_entropy_at_298_K_J_mol_K": -0.2, "ωB97M-V_reaction_free_energy_at_1_bar_kJ_mol": {"100 °C": 33.6, "200 °C": 33.5, "300 °C": 33.4, "400 °C": 33.4}, "paths": [{"whole_spin": "singlet", "tries": 192, "path": "The lowest found. A lower one may exist.", "stages": [{"saddle_between": "the reactants' complex and the products' complex, by descents in DFT", "imaginary_mode_cm-1": "583i", "enthalpy_over_the_free_reactants_at_298_K_kJ_mol": {"ωB97M-V": 49.7, "PW6B95-D3(BJ)": 52.5, "PBE0-D3(BJ)": 46.1, "r²SCAN-D4": 28.6, "CCSD(T)": 57.2, "range": "28.6 kJ/mol, 61% of their mean size", "signs": "agree"}, "of_which_zero_point_kJ_mol": -3.5, "entropy_at_298_K_J_mol_K": -138.3, "parting": ["Sn–Cl 2.57 Å, order 0.58", "H–F 1.23 Å, order 0.35"], "forming": ["Sn–F 2.04 Å, order 0.53", "H–Cl 1.49 Å, order 0.57"], "charge_on_the_first_reactants_atoms_e": 0.03, "structure_Å": "Sn 0.00 0.00 0.00; Cl 0.95 -1.48 1.43; Cl -2.39 -0.84 0.43; F -0.25 -0.47 -1.81; F 1.33 1.32 -0.23; F -1.20 1.42 0.85; H -2.10 0.57 0.83"}]}], "rates": {"°C": [100, 200, 300, 400], "log10_rate_constant_cm3_per_molecule_and_s": {"ωB97M-V": [-20.5, -19.0, -17.9, -17.1], "PW6B95-D3(BJ)": [-20.9, -19.3, -18.2, -17.3], "PBE0-D3(BJ)": [-20.0, -18.6, -17.6, -16.9], "r²SCAN-D4": [-17.6, -16.7, -16.0, -15.5], "CCSD(T)": [-21.6, -19.8, -18.6, -17.7], "range": [4.0, 3.1, 2.6, 2.2]}, "ωB97M-V_log10_chance_per_collision": [-11.2, -9.7, -8.7, -8.0], "ωB97M-V_limited_at_300_°C_by": "a saddle", "ωB97M-V_tunnelling_factor_at_the_highest_saddle": [1.3, 1.2, 1.1, 1.1]}, "run_times": ["search over shapes, conformers and spins, with the learned potential OrbMol-v2, 4 runs (2 to 5 atoms): 10 to 18 s each on 4 vCPUs (AMD EPYC, Intel Xeon).", "ωB97X-D3(BJ) relaxations and vibrations, and single points in four functionals, in PySCF, 2 runs (5 atoms): 99 to 181 s each on 8 vCPUs (AMD EPYC).", "ωB97X-D3(BJ) relaxations and vibrations, and single points in four functionals, in PySCF, 2 runs (2 atoms): 8 to 10 s each on 4 vCPUs (AMD EPYC).", "search for a reaction's path, with the learned potential OrbMol-v2, 2 runs (7 atoms): 157 to 190 s each on 16 vCPUs (AMD EPYC, Intel Xeon).", "ωB97X-D3(BJ) saddle search and vibrations, and single points in four functionals, in PySCF (7 atoms): 854 s on 8 vCPUs (AMD EPYC).", "CCSD(T) in a triple-zeta basis, and MP2 in that and a quadruple-zeta one, in PySCF (7 atoms): 485 s on 16 vCPUs (AMD EPYC).", "CCSD(T) in a triple-zeta basis, and MP2 in that and a quadruple-zeta one, in PySCF, 2 runs (5 atoms): 154 to 184 s each on 8 vCPUs (AMD EPYC).", "CCSD(T) in a triple-zeta basis, and MP2 in that and a quadruple-zeta one, in PySCF, 2 runs (2 atoms): 4 s each on 4 vCPUs (AMD EPYC)."]}